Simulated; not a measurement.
{"property": "ideal tensile strength", "host": "RuSi", "host_structure": "B2", "load": "tension along [1 0 0]", "hydrostatic_pressure_GPa": -2, "series": ["The ideal strength of B2 RuSi in tension along [1 0 0], by pressure"], "definition": "The crystal is stretched along [1 0 0], which is z, with its atoms and the other five stresses relaxed. The x axis is along [0 1 0]. The pressure, which is negative in tension, is applied first and kept. Strains are from that state, and stresses are beyond it. The ideal strength is the first peak of the true stress against the engineering strain, along a path that keeps the cell's periodicity and the symmetry that the load leaves. It is an upper bound for a crystal with no defects, and real ones usually fail far below it.", "method": "r²SCAN, PBEsol and RPBE each relaxed the crystal and followed its own path, in VASP 6.6.1 (a patched build), in a cell of 2 atoms with 6,750 k-points and Methfessel–Paxton smearing of 0.2 eV. All values are from plane waves to 600 eV and the PAW datasets Ru_sv_GW and Si. Stresses were corrected for the basis's Pulay stress. An optimiser of ours relaxed whatever the load's symmetry leaves free, until what was left should change the stress by about 1% or 0.02 GPa, though a point, even the peak, can be some 6% high where the crystal is about to give way. The highest point was then nudged, within that symmetry, and relaxed again more tightly. A fall of under 2% or 0.12 GPa isn't counted as a peak. The peak is the highest calculated point, so its strain can be off by half a step, and its stress can be about 2% low. The runs had no spin, and at the highest stress a start from parallel moments found no lower state. r²SCAN's path was tested near its highest stress, and further back if it was unstable there. The test took the phonons by finite displacements (Phonopy), at the 16 wavevectors of a supercell of 32 atoms with 216 k-points, and long waves in every direction from the elastic constants under that stress. It misses instabilities at other wavevectors, and any that has healed by that strain. Wavevectors are in the conventional cell's reciprocal vectors. There is no spin–orbit coupling, zero-point motion or temperature.", "known_errors": "Values of this sort haven't been checked against measurements. In a sample of cases, a finer k-mesh with less smearing moved most peaks by under 1%, but several metals' by up to 7%. Where a curve pauses, the mesh can also decide whether that pause counts as the first peak, and so change the value severalfold. Single points in a second code, our DFT code, on the same structures gave most peak stresses within 2%, and all over 1 GPa within 6%. A metal's first slope is less certain than its peak. ", "peak_stress_GPa": {"r2SCAN": 29.2, "PBEsol": 27.1, "RPBE": 24.9}, "agreement": "The methods span 4.3 GPa, or 16% of their mean size.", "strain_at_the_peak_percent": {"r2SCAN": 10.9, "PBEsol": 10.0, "RPBE": 10.0}, "how_the_path_ends": {"r2SCAN, PBEsol and RPBE": "The stress passes through a smooth peak."}, "earlier_instability": "In r²SCAN the path becomes unstable at about 8.3% strain and 27.3 GPa, which is 94% of its highest stress, by a soft phonon at q = (0, 0.5, 0.5). Beyond that the crystal would leave this path. It may fail there, or turn into a less symmetric form that carries more, which wasn't followed.", "unstrained_crystal": {"space_group": "Pm-3m (221)", "conventional_cell_to_which_the_indices_refer": {"r2SCAN": {"a_ang": 2.92}, "PBEsol": {"a_ang": 2.918}, "RPBE": {"a_ang": 2.957}}, "structure_r2SCAN": {"cell_ang": [[0.0, 0.0, 2.92], [2.92, 0.0, 0.0], [0.0, 2.92, 0.0]], "atoms_ang": ["Ru 0.000 0.000 0.000", "Si 1.460 1.460 1.460"]}}, "path_r2SCAN": {"columns": ["strain_percent", "stress_GPa", "enthalpy_meV_per_atom", "volume_change_percent", "strain_along_x_percent", "strain_along_y_percent", "the_Ru–Ru_bond_that_stretches_most_ang"], "rows": ["0.0 | 0.0 | 0.0 | 0.0 | 0.0 | 0.0 | 2.92", "1.0 | 4.53 | 1.8 | 0.6 | -0.2 | -0.2 | 2.95", "2.5 | 10.8 | 10.6 | 1.4 | -0.5 | -0.5 | 2.993", "5.0 | 20.0 | 40.3 | 3.0 | -1.0 | -1.0 | 3.066", "7.5 | 26.2 | 84.6 | 4.2 | -1.5 | -1.5 | 3.139", "8.8 | 28.0 | 110.0 | 4.6 | -1.9 | -1.9 | 3.176", "10.0 | 29.1 | 136.6 | 5.0 | -2.3 | -2.3 | 3.212", "10.9 | 29.2 | 156.4 | 5.2 | -2.6 | -2.6 | 3.239", "12.5 | 28.6 | 189.8 | 5.4 | -3.2 | -3.2 | 3.285", "15.0 | 27.4 | 240.3 | 5.6 | -4.2 | -4.2 | 3.358"]}, "tests_of_stability_r2SCAN": {"columns": ["strain_percent", "lowest_phonon", "stiffness_of_the_softest_long_wave_GPa"], "rows": ["5.0 | 2.87 THz at q = (0, 0.5, 0.5) | 52.0", "7.5 | 1.53 THz at q = (0, 0.5, 0.5) | 38.0", "8.8 | 1.18i THz at q = (0, 0.5, 0.5) | 29.8"]}, "path_PBEsol_strain_percent_and_stress_GPa": "0.0 0.0; 1.0 4.44; 2.5 10.6; 5.0 19.6; 7.5 25.6; 8.8 27.0; 10.0 27.1; 12.5 26.4", "path_RPBE_strain_percent_and_stress_GPa": "0.0 0.0; 1.0 4.01; 2.5 9.54; 5.0 17.7; 7.5 23.3; 8.8 24.6; 10.0 24.9; 12.5 24.2", "at_the_highest_stress_r2SCAN": {"space_group": "P4/mmm (123)", "stresses_xx_yy_zz_yz_xz_xy_GPa_tension_positive": [-0.01, -0.01, 29.2, 0.0, 0.0, 0.0], "bonds_in_the_cell_with_their_lengths_unstrained_and_here_ang": ["1 Ru–Ru: 2.92 to 3.24", "1 Si–Si: 2.92 to 3.24", "8 Ru–Si: 2.53 to 2.58", "2 Ru–Ru: 2.92 to 2.84", "2 Si–Si: 2.92 to 2.84"], "structure": {"cell_ang": [[0.0, 0.0, 3.239], [2.843, 0.0, 0.0], [0.0, 2.843, 0.0]], "atoms_ang": ["Ru 0.000 0.000 0.000", "Si 1.422 1.422 1.620"]}}, "run_times": ["r²SCAN relaxation of the crystal, in VASP, 2 runs (2 atoms): 69 to 210 s each on 16 vCPUs (AMD EPYC).", "r²SCAN relaxations along the path, in VASP (2 atoms): 525 s on 16 vCPUs (AMD EPYC).", "r²SCAN single point at the peak, and a trial of moments, in VASP (2 atoms): 76 s on 16 vCPUs (AMD EPYC).", "r²SCAN phonons and stiffness of the unstrained crystal, in VASP (32 atoms): 1,200 s on 32 vCPUs (AMD EPYC).", "r²SCAN phonons and stiffness of the strained crystal, in VASP, 3 runs (32 atoms): 2,114 to 3,138 s each on 32 vCPUs (AMD EPYC).", "PBEsol relaxation of the crystal, in VASP (2 atoms): 23 s on 16 vCPUs (Intel Xeon).", "PBEsol relaxations along the path, in VASP (2 atoms): 215 s on 16 vCPUs (Intel Xeon).", "RPBE relaxation of the crystal, in VASP (2 atoms): 28 s on 16 vCPUs (AMD EPYC).", "RPBE relaxations along the path, in VASP (2 atoms): 189 s on 16 vCPUs (AMD EPYC)."]}